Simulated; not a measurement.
{"title": "Ordered monolayers of R–PO(OH)₂ (R = 11-aminoundecyl) on bare rutile TiO₂(110)", "method": "Plane-wave PAW DFT in VASP 6.6.1, at 0 K with no vibrations. rev-vdW-DF2 relaxed the structures, and r²SCAN+rVV10, optB88-vdW and BEEF-vdW are single points on those. The three vdW-DFs use VASP's recommended PAW datasets at 500 eV, and r²SCAN+rVV10 harder ones at 600 eV. The single points have real-space projectors, a dipole correction and on a metal a finer mesh of k-points than the relaxations. Smearing is Gaussian, of 0.15 eV on a metal and otherwise 0.03, and energies are extrapolated to none. At each density, rigid molecules with extended chains were packed from random starts, the learned potential PET-MAD-S with D3 relaxed and varied the best of those, and DFT relaxed the lowest few. The free molecule is the lowest of up to four conformers, with its chain extended. A second search on the potential began from the lowest arrangements of the heads and their protons that it had found with ethyl tails.", "known_errors": "This kind of calculation missed our marks against measured monolayers, each of which was compared at its measured density, or else at the one with the lowest energy per molecule. For 33 layers the change of work function was off by 0.5 to 0.6 eV (69 to 87%, by the functional), mostly too negative, which is about as poor as guessing one value. Only 8 of those were measured from a clean face, and there rev-vdW-DF2 was off by 0.4 eV (56%). The tilts of 22 were off by 23° (109%), mostly too large. The thicknesses of 13 were off by 18%, and the densities of 18 by 19%, both mostly too small. The energies are unchecked. A second, harder search of 55 random layers found a packing over 0.1 eV lower for 3 of them, by up to 0.3 eV (16%). It moved their changes of work function, which depend strongly on the packing, by about 0.14 eV (12%) on average, and by up to 1.6 eV. Finer k-points moved 16 layers' energies by at most 0.02 eV (0.3% on average). The layer is a perfect crystal with at most three molecules in its cell, on a flat face. So small a cell can space the heads unevenly, which overstates a layer's crowding. A real layer has disordered chains, domains and pinholes, and may rebuild the face, as thiolates do on Cu, Ag and Au by binding adatoms. The search started from the stated form of the head, with acidic protons free to move, so another form may be lower. No barrier to forming the layer, or to its falling apart, was calculated. The energies leave out the entropy that a gas loses on binding, and any solvent, so they don't by themselves say which density forms. ", "face": {"name": "bare rutile TiO₂(110)", "made": "The slab was cut from the bulk crystal, with 3 trilayers, of which the lowest is held. Its back has split water, which stands in for the crystal below. It keeps the lattice constants of r²SCAN+rVV10, and was relaxed again in each layer's own cell.", "caveat": "Binding on this face swings with the number of layers. On the bare slab, split water is bound about 0.1 eV (8%) more strongly than the mean for six and seven layers, and NH₃ within 2% of it. The slab's highest filled level lies in its lower half, about 0.3 eV inside the upper half's gap."}, "molecule": {"formula": "C₁₁H₂₆NO₃P", "smiles": "OP(=O)(O)CCCCCCCCCCCN", "R": "11-aminoundecyl"}, "equation": "R–PO(OH)₂ → RPO₃H* + H*", "notation": "* marks what is on the face, and a negative energy is downhill from the clean face and the gas. The H* is on one of the face's anions. A tilt is from the face's normal, and the thickness runs from the clean face's highest atom to each molecule's highest, both other than H, and is averaged over the cell's molecules. The change of work function is that of the vacuum level over the face, against that under the slab. It leaves out band bending.", "layers": [{"molecules_per_nm²": 5.23, "area_per_molecule_Å²": 19.1, "molecules_in_the_cell": 2, "k_points": "3×3", "energy_of_the_equation_per_molecule_eV": {"rev-vdW-DF2": -2.82, "r²SCAN+rVV10": -3.05, "optB88-vdW": -3.38, "BEEF-vdW": -1.96}, "energy_per_area_in_rev-vdW-DF2_eV_per_nm²": -14.7, "change_of_work_function_eV": {"rev-vdW-DF2": -1.18, "r²SCAN+rVV10": -1.18, "optB88-vdW": -1.17, "BEEF-vdW": -1.1}, "tilt_of_each_tail_degrees": [24, 24], "thickness_Å": 16.5, "gauche_bonds_within_the_cell's_tails": 0, "each_molecule's_bonds_to_the_face_Å": ["O–Ti 2.04, O–Ti 2.05", "none"], "packings_relaxed_with_the_potential": 476, "DFT's_other_packings_above_it_eV_per_molecule": [0.07, 0.08], "notes_on_the_results": {"doubts": ["Not every molecule has a bond to the face, going by distances.", "Protons moved as it relaxed. In each cell the molecules have given 1 to the face, where by the equation they give 2. The values are of the relaxed structure."]}}, {"molecules_per_nm²": 3.49, "area_per_molecule_Å²": 28.7, "molecules_in_the_cell": 2, "k_points": "2×3", "energy_of_the_equation_per_molecule_eV": {"rev-vdW-DF2": -3.3, "r²SCAN+rVV10": -3.58, "optB88-vdW": -3.86, "BEEF-vdW": -2.52}, "energy_per_area_in_rev-vdW-DF2_eV_per_nm²": -11.5, "change_of_work_function_eV": {"rev-vdW-DF2": -2.3, "r²SCAN+rVV10": -2.33, "optB88-vdW": -2.3, "BEEF-vdW": -2.21}, "tilt_of_each_tail_degrees": [51, 52], "thickness_Å": 11.3, "gauche_bonds_within_the_cell's_tails": 0, "each_molecule's_bonds_to_the_face_Å": ["O–Ti 2.12, O–Ti 2.14", "O–Ti 1.99"], "packings_relaxed_with_the_potential": 480, "DFT's_other_packings_above_it_eV_per_molecule": [0.05, 0.08], "notes_on_the_results": {"doubts": ["Protons moved as it relaxed. In each cell the molecules have given 1 to the face, where by the equation they give 2. The values are of the relaxed structure."]}}, {"molecules_per_nm²": 2.61, "area_per_molecule_Å²": 38.3, "molecules_in_the_cell": 1, "k_points": "3×3", "energy_of_the_equation_per_molecule_eV": {"rev-vdW-DF2": -3.48, "r²SCAN+rVV10": -3.77, "optB88-vdW": -4.01, "BEEF-vdW": -2.71}, "energy_per_area_in_rev-vdW-DF2_eV_per_nm²": -9.1, "change_of_work_function_eV": {"rev-vdW-DF2": -1.32, "r²SCAN+rVV10": -1.32, "optB88-vdW": -1.31, "BEEF-vdW": -1.24}, "tilt_of_each_tail_degrees": [62], "thickness_Å": 8.9, "gauche_bonds_within_the_cell's_tails": 0, "each_molecule's_bonds_to_the_face_Å": ["O–Ti 1.99, O–Ti 2.10"], "packings_relaxed_with_the_potential": 240, "DFT's_other_packings_above_it_eV_per_molecule": [0.0, 0.09]}], "between_the_densities": {"molecules_per_nm²_with_the_lowest_energy_per_molecule": {"rev-vdW-DF2": 2.61, "r²SCAN+rVV10": 2.61, "optB88-vdW": 2.61, "BEEF-vdW": 2.61}, "one_density_is_within_0.05_eV_of_the_lowest_in_every_method": true, "energy_of_each_added_molecule_eV": {"from 2.61 to 3.49 per nm²": {"rev-vdW-DF2": -2.8, "r²SCAN+rVV10": -3.0, "optB88-vdW": -3.4, "BEEF-vdW": -2.0}, "from 3.49 to 5.23 per nm²": {"rev-vdW-DF2": -1.8, "r²SCAN+rVV10": -2.0, "optB88-vdW": -2.4, "BEEF-vdW": -0.8}}, "note": "An added molecule's energy is a small difference between two layers, which magnifies their errors several times."}, "structure_of_one_layer": {"molecules_per_nm²": 3.49, "cell_Å": [[-8.591, 1.743, 0.0], [1.449, -6.973, 0.0], [0.0, 0.0, 48.0]], "atoms_Å": ["O -8.49 1.58 1.39 held", "H -6.45 -4.73 1.00 held", "O -4.30 0.87 2.00 held", "H -3.32 -5.46 1.43 held", "Ti -4.76 -3.49 3.27 held", "Ti -1.66 -5.23 3.27 held", "O -1.94 0.15 3.27 held", "O -2.82 -3.64 3.27 held", "O -4.30 0.87 4.54 held", "O -8.56 1.72 5.31", "Ti -4.27 0.85 6.57", "Ti -3.54 -2.64 6.54", "O -2.38 -4.22 6.58", "O -0.89 -6.28 6.52", "O -8.59 1.76 7.88", "O -4.27 0.83 8.53", "Ti -8.56 1.69 9.80", "Ti -1.62 -5.31 9.77", "O -1.92 0.10 9.88", "O -2.78 -3.68 9.78", "O -4.22 0.86 11.08", "O -4.66 -3.65 1.39 held", "H -4.07 -2.98 1.00 held", "O -0.47 -4.36 2.00 held", "H -0.94 -3.72 1.43 held", "Ti -2.38 -1.74 3.27 held", "Ti 0.72 -3.49 3.27 held", "O -6.70 -3.33 3.27 held", "O -0.44 -1.90 3.27 held", "O -0.47 -4.36 4.54 held", "O -4.73 -3.51 5.32", "Ti -0.43 -4.38 6.62", "Ti -1.15 -0.88 6.53", "O -0.00 -2.48 6.58", "O -7.09 -2.78 6.52", "O -4.76 -3.49 7.89", "O -0.38 -4.44 8.53", "Ti -4.72 -3.53 9.83", "Ti -7.73 -1.73 9.89", "O -6.68 -3.39 9.96", "O -0.38 -1.94 9.77", "O -0.50 -4.30 11.14", "O -2.28 -1.90 1.39 held", "H -1.69 -1.24 1.00 held", "O -6.68 -0.87 2.00 held", "H -7.15 -0.23 1.43 held", "Ti 0.00 0.00 3.27 held", "Ti -5.49 0.00 3.27 held", "O -4.32 -1.59 3.27 held", "O -5.20 -5.38 3.27 held", "O -6.68 -0.87 4.54 held", "O -2.35 -1.77 5.31", "Ti -6.64 -0.89 6.62", "Ti -5.92 -4.36 6.57", "O -6.22 1.01 6.57", "O -4.71 -1.04 6.53", "O -2.37 -1.75 7.86", "O -6.61 -0.94 8.54", "Ti -2.33 -1.83 9.76", "Ti -5.41 0.00 9.99", "O -4.26 -1.64 9.93", "O -5.19 -5.43 9.86", "O -6.63 -0.90 11.12", "O -2.54 0.30 12.99", "P -1.45 -0.78 12.66", "O -2.05 -1.95 11.86", "O -0.22 -0.18 11.92", "C -0.94 -1.25 14.33", "C 0.06 -2.40 14.47", "C 0.31 -2.71 15.95", "C 1.25 -3.89 16.16", "C 1.46 -4.28 17.62", "C 2.39 -5.49 17.77", "C 2.61 -5.94 19.22", "C 3.54 -7.15 19.32", "C 3.79 -7.60 20.76", "C 4.76 -8.79 20.84", "C 5.04 -9.25 22.27", "N 6.04 -10.33 22.27", "H -1.02 -3.63 11.65", "H -0.53 -0.32 14.77", "H -1.87 -1.46 14.88", "H 1.00 -2.15 13.96", "H -0.33 -3.31 13.97", "H -0.65 -2.91 16.45", "H 0.73 -1.80 16.44", "H 0.86 -4.76 15.61", "H 2.23 -3.66 15.70", "H 0.48 -4.51 18.09", "H 1.88 -3.43 18.19", "H 3.37 -5.26 17.31", "H 1.97 -6.34 17.19", "H 3.03 -5.10 19.81", "H 1.63 -6.19 19.68", "H 4.51 -6.90 18.85", "H 3.12 -7.99 18.74", "H 4.19 -6.75 21.35", "H 2.82 -7.88 21.23", "H 5.71 -8.50 20.37", "H 4.36 -9.64 20.26", "H 4.11 -9.65 22.71", "H 5.33 -8.37 22.88", "H 6.15 -10.72 23.21", "H 6.95 -9.95 22.00", "O -4.59 -3.64 11.81", "P -5.04 -3.10 13.16", "O -5.20 -1.54 13.20", "O -6.42 -3.74 13.56", "C -3.84 -3.51 14.43", "C -3.82 -4.99 14.81", "C -2.69 -5.26 15.81", "C -2.67 -6.69 16.35", "C -1.55 -6.91 17.37", "C -1.52 -8.31 17.97", "C -0.42 -8.52 19.00", "C -0.43 -9.93 19.60", "C 0.67 -10.18 20.63", "C 0.62 -11.60 21.19", "C 1.75 -11.92 22.16", "N 1.60 -13.30 22.67", "H -5.80 -1.21 12.44", "H -2.87 -3.20 14.01", "H -4.05 -2.88 15.31", "H -3.67 -5.62 13.91", "H -4.79 -5.28 15.25", "H -2.80 -4.56 16.67", "H -1.72 -5.04 15.33", "H -3.64 -6.93 16.81", "H -2.55 -7.39 15.50", "H -1.67 -6.17 18.19", "H -0.57 -6.68 16.90", "H -1.40 -9.06 17.16", "H -2.50 -8.53 18.44", "H 0.57 -8.32 18.53", "H -0.52 -7.78 19.82", "H -0.33 -10.67 18.78", "H -1.41 -10.11 20.07", "H 1.66 -10.01 20.16", "H 0.59 -9.44 21.45", "H 0.65 -12.33 20.37", "H -0.36 -11.75 21.70", "H 1.77 -11.16 22.97", "H 2.71 -11.86 21.64", "H 0.83 -13.35 23.34", "H 2.45 -13.59 23.17", "H -3.23 0.51 12.27", "H -6.78 -4.39 12.83"]}, "run_times": ["rev-vdW-DF2 relaxation of a molecule in VASP, with the learned potential PET-MAD-S choosing the steps, 4 runs (42 atoms): 250 to 518 s each on 32 vCPUs (AMD EPYC, Intel Xeon).", "single points of a molecule in VASP, in rev-vdW-DF2, optB88-vdW, BEEF-vdW (42 atoms): 497 s on 32 vCPUs (AMD EPYC).", "single points of a molecule in VASP, in r²SCAN+rVV10 (42 atoms): 528 s on 32 vCPUs (Intel Xeon).", "search over packings with the learned potential PET-MAD-S and D3, 20 runs (68 to 147 atoms): 599 to 1,969 s each on 32 vCPUs (AMD EPYC, Intel Xeon).", "rev-vdW-DF2 relaxation in VASP, with the learned potential PET-MAD-S choosing the steps, 12 runs (63 to 147 atoms): 540 to 1,938 s each on 32 vCPUs (AMD EPYC, Intel Xeon).", "rev-vdW-DF2 relaxation in VASP, with the learned potential PET-MAD-S choosing the steps, 4 runs (42 atoms): 742 to 1,228 s each on 16 vCPUs (AMD EPYC).", "single points in VASP, in rev-vdW-DF2, optB88-vdW, BEEF-vdW, 4 runs (63 to 147 atoms): 504 to 1,128 s each on 32 vCPUs (AMD EPYC, Intel Xeon).", "single points in VASP, in r²SCAN+rVV10, 5 runs (42 to 147 atoms): 709 to 2,279 s each on 32 vCPUs (AMD EPYC, Intel Xeon).", "single points in VASP, in rev-vdW-DF2, with spin, 3 runs (84 to 147 atoms): 345 to 1,113 s each on 32 vCPUs (AMD EPYC, Intel Xeon).", "single points in VASP, in rev-vdW-DF2, optB88-vdW, BEEF-vdW (42 atoms): 888 s on 16 vCPUs (AMD EPYC).", "search over packings with the learned potential PET-MAD-S and D3, 10 runs (55 to 84 atoms): 195 to 506 s each on 16 vCPUs (AMD EPYC, Intel Xeon)."]}